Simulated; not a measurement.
{"material": "amorphous As₄₁Ga₁₄Te₄₅", "family": "chalcogenide glasses", "design": {"Ge": 0, "As": 41, "Sb": 0, "Si": 0, "Ga": 14, "chalcogens": {"Te": 100}}, "nominal_atomic_percent": {"As": 41, "Ga": 14, "Te": 45.0}, "method": "One small cell of this glass, which a learned potential quenched from the melt. r²SCAN-D3 in the DFT code relaxed the atoms without spin, in a cell whose volume the potential had set, and HSE06 was run on the result. A gap lies between a cell's highest filled and lowest empty levels at Γ. The gap without tail states leaves about four orbitals per hundred atoms out of each band. The formation energy is from the elements' crystals, with no correction. The quench is many orders of magnitude faster than any real melt's, and the glass has no hydrogen or pores, so a deposited film may be denser or lighter. This composition may crystallise or unmix when it is really melted. In tests r²SCAN-D3 lowered the potential's resting cells by 20 to 75 meV/atom, so the potential's structures are approximate.", "check_against_measurements": "None of these values has been checked against measurements.", "atoms_in_the_cell": {"As": 33, "Ga": 11, "Te": 36}, "shows_crystalline_order": false, "formation_energy_ev_per_atom": -0.021, "r2scan_gap_ev": 0.737, "r2scan_gap_without_tail_states_ev": 1.285, "hse06_gap_ev": 1.062, "hse06_gap_without_tail_states_ev": 1.653, "relaxation": {"converged": true, "steps": 26, "energy_change_ev": -2.784, "largest_force_left_ev_per_angstrom": 0.057}, "structure_from_the_learned_potential": {"cubic_cell_side_angstrom": 13.631, "positions_angstrom": {"As": [[8.865, 0.05, 11.295], [4.172, 10.165, 2.403], [12.572, 13.027, 4.504], [10.077, 2.355, 8.138], [2.468, 8.449, 5.426], [13.056, 7.527, 3.721], [1.352, 8.618, 2.597], [2.449, 8.82, 7.966], [2.268, 6.599, 1.454], [6.509, 11.414, 13.428], [0.672, 11.255, 4.47], [5.993, 3.571, 8.428], [2.943, 6.399, 8.307], [8.885, 10.591, 13.353], [4.729, 7.678, 4.86], [8.394, 6.042, 10.44], [9.809, 4.199, 4.376], [10.733, 3.503, 11.815], [8.007, 8.247, 13.525], [7.18, 0.168, 13.162], [1.324, 5.816, 10.115], [4.769, 4.498, 6.46], [6.804, 4.959, 5.167], [4.976, 7.784, 2.358], [4.479, 10.101, 4.879], [9.264, 12.989, 5.324], [6.025, 11.808, 2.186], [10.732, 5.959, 11.234], [0.916, 6.305, 5.286], [8.054, 3.497, 7.057], [13.128, 13.603, 6.882], [4.971, 6.266, 9.704], [3.985, 2.238, 5.752]], "Ga": [[9.706, 3.717, 0.43], [7.776, 10.41, 3.192], [0.594, 0.189, 12.621], [8.434, 2.393, 3.366], [12.364, 2.204, 1.806], [9.442, 13.615, 7.743], [12.973, 11.675, 10.313], [6.223, 8.056, 8.578], [0.835, 8.744, 12.488], [2.453, 1.912, 9.071], [8.996, 5.582, 8.044]], "Te": [[1.605, 2.839, 6.77], [0.444, 1.256, 3.501], [4.868, 1.131, 8.065], [0.242, 6.332, 13.442], [0.117, 2.655, 13.259], [2.701, 3.7, 10.936], [1.673, 12.114, 6.761], [12.598, 9.459, 5.42], [7.654, 7.252, 6.415], [6.15, 3.379, 2.365], [4.982, 1.019, 12.017], [3.331, 9.457, 12.068], [3.863, 1.195, 0.912], [4.721, 10.136, 8.164], [13.569, 10.131, 0.918], [1.592, 13.235, 10.214], [7.264, 4.688, 0.278], [10.434, 7.232, 13.515], [11.473, 6.369, 7.505], [8.135, 10.687, 5.764], [4.558, 7.028, 12.206], [8.276, 8.642, 10.103], [13.014, 4.522, 8.832], [7.681, 7.829, 2.592], [10.015, 11.041, 2.023], [8.442, 2.649, 10.816], [11.504, 11.869, 8.064], [7.136, 0.77, 4.976], [9.888, 1.159, 1.464], [11.925, 12.553, 12.516], [2.048, 4.852, 3.427], [11.285, 2.538, 5.727], [13.188, 9.066, 10.262], [7.578, 12.625, 9.3], [2.167, 12.612, 0.709], [11.448, 4.681, 2.312]]}}, "structure_relaxed_by_dft": {"cubic_cell_side_angstrom": 13.631, "positions_angstrom": {"As": [[8.594, 0.478, 11.493], [4.358, 10.93, 2.982], [12.335, 13.032, 4.551], [10.115, 2.23, 8.177], [2.35, 8.832, 5.608], [13.307, 7.531, 3.478], [1.59, 8.773, 2.504], [2.488, 8.761, 8.122], [2.434, 6.776, 1.261], [6.502, 11.609, 13.551], [0.292, 11.147, 4.379], [5.394, 3.495, 8.901], [3.026, 6.333, 8.099], [8.866, 10.812, 13.315], [4.738, 8.393, 5.218], [8.669, 6.233, 10.545], [9.679, 4.077, 4.104], [10.673, 3.561, 11.706], [7.92, 8.52, 13.312], [6.911, 0.394, 13.313], [1.461, 5.727, 9.974], [4.892, 4.186, 6.478], [7.231, 3.679, 5.716], [4.743, 8.504, 2.698], [4.978, 10.865, 5.43], [8.988, 13.171, 5.522], [6.267, 12.201, 2.278], [10.914, 6.061, 11.473], [1.157, 6.622, 5.208], [7.984, 3.48, 8.076], [13.11, 13.588, 6.872], [5.081, 6.145, 9.436], [3.823, 2.059, 5.704]], "Ga": [[10.051, 3.635, 0.423], [7.951, 10.666, 3.144], [0.622, 13.519, 12.453], [8.393, 2.261, 2.973], [12.494, 1.874, 1.612], [9.303, 13.535, 7.95], [12.804, 11.47, 10.136], [6.492, 8.034, 8.585], [0.892, 8.532, 12.299], [2.177, 1.646, 8.711], [9.18, 5.69, 8.203]], "Te": [[1.357, 2.69, 6.494], [0.493, 0.613, 3.112], [4.56, 0.736, 7.857], [0.349, 6.185, 13.365], [0.38, 2.398, 13.152], [2.784, 3.481, 10.503], [1.524, 11.926, 6.558], [12.254, 9.288, 5.124], [7.703, 7.014, 6.462], [6.119, 3.481, 2.025], [4.49, 0.838, 12.315], [3.52, 9.073, 12.255], [3.729, 2.585, 0.723], [4.787, 9.984, 8.542], [0.235, 10.237, 0.71], [1.459, 13.009, 9.958], [7.998, 5.202, 0.829], [10.287, 7.354, 0.153], [11.587, 5.961, 7.244], [7.709, 10.735, 5.779], [4.462, 6.466, 11.967], [8.436, 8.83, 10.218], [13.014, 4.37, 8.971], [7.35, 8.2, 2.535], [10.212, 10.904, 1.935], [8.064, 3.105, 11.258], [11.374, 11.751, 7.884], [6.96, 1.046, 4.879], [9.884, 1.04, 1.17], [11.921, 12.352, 12.412], [2.542, 5.265, 3.45], [10.846, 2.208, 5.63], [13.077, 8.874, 10.158], [7.46, 12.74, 9.619], [2.374, 11.997, 0.108], [11.77, 4.324, 2.384]]}}, "run_times": ["a learned potential's quench at 0.5 K/ps in LAMMPS, 4 melts to a run, 4 runs (400 atoms): 4,960 to 5,501 s each on 4 vCPUs (Intel Xeon).", "a learned potential's quench of 6 small cells in LAMMPS (80 atoms): 190 s on 4 vCPUs (Intel Xeon).", "r²SCAN-D3 relaxation, 6 runs (80 atoms): 113 to 676 s each on 16 vCPUs (AMD EPYC, Intel Xeon).", "r²SCAN-D3 single point, 6 runs (80 atoms): 9 to 34 s each on 16 vCPUs (AMD EPYC, Intel Xeon).", "HSE06 single point, 6 runs (80 atoms): 31 to 62 s each on 16 vCPUs (AMD EPYC, Intel Xeon)."]}